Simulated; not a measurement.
{"series": "On metals with an adatom, a metal atom takes 2 Cl and then 1 py", "what_changes": "the surface", "about": "These values are gathered from the members' own records, and the series may have further members that aren't given here. A pair of members is compared in the methods that have both. The methods disagree on it if two put it in opposite orders, each by more than any stated margin, and it's otherwise too close to tell if one is within that margin. Signs are counted likewise. A percentage is null where the mean size is within the margin. Agreement between methods doesn't show that they're right.", "quantities": [{"quantity": "the energy to take up the last ligand, in eV", "methods_and_checks": ["A model of a step in thermal atomic layer etching. Materials and reagents are varied systematically, so this pair needn't be a known or workable etch. Each value is the energy of its equation's right side less the left, so a large positive one is a very unfavourable step. What isn't in square brackets is a gas. Each gas is the one written molecule, though some would condense or form dimers, as those of Al and Ga do strongly. Plane-wave PAW DFT, with no zero-point terms. Learned potentials proposed the structures, r²SCAN+rVV10 converged them, and any other method is a single point on those. RPBE has no dispersion term, so can put a state that dispersion binds, as it does a large adsorbed molecule, far too high. This sort of step hasn't been checked against measurements on surfaces."], "members": [{"member": "Cu(111) with an adatom", "note": "[Cu with 2 Cl] + pyridine → [Cu with 2 Cl and 1 py]. py is pyridine.", "r²SCAN+rVV10": -1.37, "rev-vdW-DF2": -1.08, "RPBE": 0.08}, {"member": "Fe(110) with an adatom", "note": "[Fe with 2 Cl] + pyridine → [Fe with 2 Cl and 1 py]. A ligand's carbon atoms bond to the terrace. The surface has reduced one py or more, by their Bader charges. py is pyridine. By a learned potential, the surface with 2 Cl and 1 py on its Fe atom is metastable by about 0.7 eV.", "r²SCAN+rVV10": -3.04, "rev-vdW-DF2": -2.84, "RPBE": -1.02}, {"member": "Ni(111) with an adatom", "note": "[Ni with 2 Cl] + pyridine → [Ni with 2 Cl and 1 py]. A ligand's carbon atoms bond to the terrace. py is pyridine. By a learned potential, the surface with 2 Cl and 1 py on its Ni atom is metastable by about 0.5 eV.", "r²SCAN+rVV10": -2.21, "rev-vdW-DF2": -1.68, "RPBE": 0.27}], "agreement": {"margin": 0.03, "rev-vdW-DF2 against r²SCAN+rVV10": {"on_each_member's_sign": {"agree": 3, "disagree": 0}, "on_each_pair's_order": {"agree": 3, "disagree": 0}, "mean_difference": 0.34, "mean_absolute_difference_as_percent_of_the_mean_size": 15.4, "mean_absolute_difference_in_changes_between_members_as_percent_of_their_mean_size": 19.8}, "RPBE against r²SCAN+rVV10": {"on_each_member's_sign": {"agree": 1, "disagree": 2}, "on_each_pair's_order": {"agree": 2, "disagree": 1}, "mean_difference": 1.98, "mean_absolute_difference_as_percent_of_the_mean_size": 89.9, "mean_absolute_difference_in_changes_between_members_as_percent_of_their_mean_size": 61.7}}}, {"quantity": "the energy for the atom to leave with its ligands, in eV", "methods_and_checks": ["A model of a step in thermal atomic layer etching. Materials and reagents are varied systematically, so this pair needn't be a known or workable etch. Each value is the energy of its equation's right side less the left, so a large positive one is a very unfavourable step. What isn't in square brackets is a gas. Each gas is the one written molecule, though some would condense or form dimers, as those of Al and Ga do strongly. Plane-wave PAW DFT, with no zero-point terms. Learned potentials proposed the structures, r²SCAN+rVV10 converged them, and any other method is a single point on those. RPBE has no dispersion term, so can put a state that dispersion binds, as it does a large adsorbed molecule, far too high. This sort of step hasn't been checked against measurements on surfaces."], "members": [{"member": "Cu(111) with an adatom", "note": "[Cu with 2 Cl and 1 py] → [flat surface] + CuCl₂(py).", "r²SCAN+rVV10": 3.32, "rev-vdW-DF2": 2.85, "RPBE": 0.95}, {"member": "Fe(110) with an adatom", "note": "[Fe with 2 Cl and 1 py] → [flat surface] + FeCl₂(py). A ligand's carbon atoms bond to the terrace. The surface has reduced one py or more, by their Bader charges. By a learned potential, the surface with 2 Cl and 1 py on its Fe atom is metastable by about 0.7 eV.", "r²SCAN+rVV10": 5.39, "rev-vdW-DF2": 5.06, "RPBE": 2.23}, {"member": "Ni(111) with an adatom", "note": "[Ni with 2 Cl and 1 py] → [flat surface] + NiCl₂(py). A ligand's carbon atoms bond to the terrace. By a learned potential, the surface with 2 Cl and 1 py on its Ni atom is metastable by about 0.5 eV.", "r²SCAN+rVV10": 4.07, "rev-vdW-DF2": 3.67, "RPBE": 0.8}], "agreement": {"margin": 0.03, "all methods but RPBE": {"on_each_member's_sign": {"agree": 3, "disagree": 0}, "on_each_pair's_order": {"agree": 3, "disagree": 0}}, "all methods": {"on_each_member's_sign": {"agree": 3, "disagree": 0}, "on_each_pair's_order": {"agree": 2, "disagree": 1}}, "rev-vdW-DF2 against r²SCAN+rVV10": {"on_each_member's_sign": {"agree": 3, "disagree": 0}, "on_each_pair's_order": {"agree": 3, "disagree": 0}, "mean_difference": -0.4, "mean_absolute_difference_as_percent_of_the_mean_size": 9.4, "mean_absolute_difference_in_changes_between_members_as_percent_of_their_mean_size": 6.8}, "RPBE against r²SCAN+rVV10": {"on_each_member's_sign": {"agree": 3, "disagree": 0}, "on_each_pair's_order": {"agree": 2, "disagree": 1}, "mean_difference": -2.93, "mean_absolute_difference_as_percent_of_the_mean_size": 68.9, "mean_absolute_difference_in_changes_between_members_as_percent_of_their_mean_size": 43.5}}}, {"quantity": "the energy of the whole removal from this site, in eV", "methods_and_checks": ["A model of a step in thermal atomic layer etching. Materials and reagents are varied systematically, so this pair needn't be a known or workable etch. Each value is the energy of its equation's right side less the left, so a large positive one is a very unfavourable step. What isn't in square brackets is a gas. Each gas is the one written molecule, though some would condense or form dimers, as those of Al and Ga do strongly. Plane-wave PAW DFT, with no zero-point terms. Learned potentials proposed the structures, r²SCAN+rVV10 converged them, and any other method is a single point on those. RPBE has no dispersion term, so can put a state that dispersion binds, as it does a large adsorbed molecule, far too high. This sort of step hasn't been checked against measurements on surfaces."], "members": [{"member": "Cu(111) with an adatom", "note": "[surface] + 2 HCl + pyridine → [flat surface] + CuCl₂(py) + H₂.", "r²SCAN+rVV10": -0.97, "rev-vdW-DF2": -0.68, "RPBE": -0.61}, {"member": "Fe(110) with an adatom", "note": "[surface] + 2 HCl + pyridine → [flat surface] + FeCl₂(py) + H₂.", "r²SCAN+rVV10": -1.49, "rev-vdW-DF2": -1.17, "RPBE": -1.21}, {"member": "Ni(111) with an adatom", "note": "[surface] + 2 HCl + pyridine → [flat surface] + NiCl₂(py) + H₂.", "r²SCAN+rVV10": -1.69, "rev-vdW-DF2": -0.91, "RPBE": -0.95}], "agreement": {"margin": 0.03, "all methods but RPBE": {"on_each_member's_sign": {"agree": 3, "disagree": 0}, "on_each_pair's_order": {"agree": 2, "disagree": 1}}, "all methods": {"on_each_member's_sign": {"agree": 3, "disagree": 0}, "on_each_pair's_order": {"agree": 2, "disagree": 1}}, "rev-vdW-DF2 against r²SCAN+rVV10": {"on_each_member's_sign": {"agree": 3, "disagree": 0}, "on_each_pair's_order": {"agree": 2, "disagree": 1}, "mean_difference": 0.463, "mean_absolute_difference_as_percent_of_the_mean_size": 33.5, "mean_absolute_difference_in_changes_between_members_as_percent_of_their_mean_size": 68.1}, "RPBE against r²SCAN+rVV10": {"on_each_member's_sign": {"agree": 3, "disagree": 0}, "on_each_pair's_order": {"agree": 2, "disagree": 1}, "mean_difference": 0.46, "mean_absolute_difference_as_percent_of_the_mean_size": 33.3, "mean_absolute_difference_in_changes_between_members_as_percent_of_their_mean_size": 63.9}}}, {"quantity": "the energy of the whole removal from the bulk crystal, in eV", "methods_and_checks": ["A model of a step in thermal atomic layer etching. Materials and reagents are varied systematically, so this pair needn't be a known or workable etch. Each value is the energy of its equation's right side less the left, so a large positive one is a very unfavourable step. What isn't in square brackets is a gas. Each gas is the one written molecule, though some would condense or form dimers, as those of Al and Ga do strongly. Plane-wave PAW DFT, with no zero-point terms. Learned potentials proposed the structures, r²SCAN+rVV10 converged them, and any other method is a single point on those. RPBE has no dispersion term, so can put a state that dispersion binds, as it does a large adsorbed molecule, far too high. This sort of step hasn't been checked against measurements on surfaces."], "members": [{"member": "Cu(111) with an adatom", "note": "[Cu's share of the crystal] + 2 HCl + pyridine → CuCl₂(py) + H₂. It doesn't depend on the face.", "r²SCAN+rVV10": 0.0, "rev-vdW-DF2": 0.15, "RPBE": 0.1}, {"member": "Fe(110) with an adatom", "note": "[Fe's share of the crystal] + 2 HCl + pyridine → FeCl₂(py) + H₂. It doesn't depend on the face.", "r²SCAN+rVV10": -0.9, "rev-vdW-DF2": -0.33, "RPBE": -0.53}, {"member": "Ni(111) with an adatom", "note": "[Ni's share of the crystal] + 2 HCl + pyridine → NiCl₂(py) + H₂. It doesn't depend on the face.", "r²SCAN+rVV10": -0.39, "rev-vdW-DF2": 0.23, "RPBE": 0.05}], "agreement": {"margin": 0.03, "all methods but RPBE": {"on_each_member's_sign": {"agree": 1, "disagree": 1, "too_close_to_tell": 1}, "on_each_pair's_order": {"agree": 2, "disagree": 1}}, "all methods": {"on_each_member's_sign": {"agree": 1, "disagree": 1, "too_close_to_tell": 1}, "on_each_pair's_order": {"agree": 2, "disagree": 1}}, "rev-vdW-DF2 against r²SCAN+rVV10": {"on_each_member's_sign": {"agree": 1, "disagree": 1, "too_close_to_tell": 1}, "on_each_pair's_order": {"agree": 2, "disagree": 1}, "mean_difference": 0.447, "mean_absolute_difference_as_percent_of_the_mean_size": 103.9, "mean_absolute_difference_in_changes_between_members_as_percent_of_their_mean_size": 52.2}, "RPBE against r²SCAN+rVV10": {"on_each_member's_sign": {"agree": 1, "disagree": 1, "too_close_to_tell": 1}, "on_each_pair's_order": {"agree": 3, "disagree": 0}, "mean_difference": 0.303, "mean_absolute_difference_as_percent_of_the_mean_size": 70.5, "mean_absolute_difference_in_changes_between_members_as_percent_of_their_mean_size": 37.8}}}]}